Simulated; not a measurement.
{"material": "Fd-3m MgRh₂O₄(111) on I4₁/amd GdVO₄(110)", "family": "junctions of semiconductors and insulators", "design": {"substrate": "GdVO4", "film": "MgRh2O4", "fit": 1}, "method": "One abrupt interface between two stoichiometric slabs in vacuum, at 0 K, with the film strained to the substrate. Indices are on the axes of each space group's standard setting. Each crystal was relaxed beforehand in r²SCAN+rVV10 in VASP. The learned potential PET-MAD ranked its faces and endings, and with D3 chose the arrangement, and but for magnetic metals and some other magnets set the film's thinning and inner displacements and each slab's far face, which DFT holds as they are. r²SCAN+rVV10 in our DFT code (PAW, 480 eV, dipole correction) relaxed up to 6 Å on each side of the interface, and the same atoms of each slab alone, for up to three pairs of endings. The values are those of the pair with the highest work of separation less the cost of its two cuts, which is the potential's less what the bare slabs gain in DFT. Band edges are those of the unstrained bulk crystals in HSE06, plus any spin–orbit shift from r²SCAN in VASP, lined up by the atoms' potentials in each slab's middle, and followed to the interface along any field there.", "check_against_measurements": {"summary": "The valence offsets were compared with published measurements on 103 pairs, whatever face was measured, and the conduction offsets on 40, many of them derived from measured gaps. They were 0.91 and 0.93 eV off (root mean square). Half of the valence offsets were within 0.38 eV, but 19 missed by over 1 eV, and the worst by 3.9 eV. Sorted afterwards, those with a face that is said to be made neutral by a partly filled plane, or with a warning of a field, did no better than predicting no change, and those with a gap of over 6 eV were about 1.2 eV off. The work and the dipole are unchecked. About a fifth of the library was added after this comparison: most of its magnets, ordered alloys and semimetals, every crystal of over 24 atoms, and those with Pr, Nd or a noble gas.", "properties": {"valence offset": {"bar": "missed, with a mean error in a change of 0.92 eV, against a bar of 0.35 and 1.76 for predicting no change", "least_change_taken_as_resolved": "0.95 eV"}, "conduction offset": {"bar": "missed, with a mean error in a change of 0.70 eV, against a bar of 0.35 and 1.42 for predicting no change", "least_change_taken_as_resolved": "0.95 eV"}}}, "known_limit": "Where our DFT code holds a lanthanide's 4f shell in the core, it uses pslibrary's PAW files with an added f projector. That projector was set by agreement with VASP, so a repeat in VASP isn't wholly independent. Our DFT code often warns that a k-mesh, which is shifted off Γ, lacks the crystal's symmetry. For 107 bulk crystals with that warning, the HSE06 gaps were within 0.1 eV of VASP's. Its effect on the slabs is untested.", "warnings": ["The 4f electrons of Gd are held in the core, as for a trivalent atom, by pslibrary's PAW files with an added f projector that was set by agreement with VASP.", "Nothing tests how far the two crystals would react in time, or whether this interface could be grown. Other faces, endings or oxygen contents can give very different values."], "caution": "Some of these results are doubtful; see the notes after them.", "substrate": {"formula": "GdVO4", "space_group": "I4_1/amd", "lattice_lengths_A": [7.159, 7.159, 6.317], "face": "(110)", "cells_in_the_ending": 1, "outer_planes_before_relaxing": "O₂, GdV at 0.9 Å, O₂ at 1.9 Å, O₂ at 2.5 Å", "on_the_relaxed_bare_face": "each element's outermost atom lies at a depth of 0.0 Å for O, 0.9 Å for V and 1.1 Å for Gd", "hse06_gap_eV": 4.46, "r2scan_rvv10_gap_without_spin_orbit_coupling_eV": 3.31, "spin_orbit_coupling_included": true, "bare_ionisation_energy_eV": 8.73, "bare_electron_affinity_eV": 4.27}, "film": {"formula": "MgRh2O4", "space_group": "Fd-3m", "lattice_lengths_A": [8.526, 8.526, 8.526], "face": "(111)", "cells_in_the_ending": 2, "outer_planes_before_relaxing": "Rh, Mg₂ at 0.6 Å, O₈ at 1.3 Å, Rh₆ at 2.5 Å", "on_the_relaxed_bare_face": "each element's outermost atom lies at a depth of 0.0 Å for Rh, 1.4 Å for O and 1.4 Å for Mg", "note": "The lattice lengths are the unstrained crystal's, and the bare levels the strained film's.", "hse06_gap_eV": 3.12, "r2scan_rvv10_gap_without_spin_orbit_coupling_eV": 1.57, "spin_orbit_coupling_included": true, "bare_ionisation_energy_eV": 5.51, "bare_electron_affinity_eV": 2.39}, "fit": "2 cells of MgRh₂O₄(111) on 2 of GdVO₄(110), with [1-10] along [001], in 64.0 Å² and 236 atoms; the film is strained by +4.8% and −3.0% in the plane and −0.7% along its normal", "values": {"valence_offset_eV": 2.19, "conduction_offset_eV": 0.85, "work_of_separation_J_per_m2": 1.45, "shortest_distance_across_A": 1.95, "interface_dipole_eV": -1.03, "alignment": "staggered (type II), with the lower conduction edge in GdVO₄ and the higher valence edge in MgRh₂O₄"}, "standard_errors": {}, "definitions": {"valence_offset_eV": "The film's valence edge less the substrate's.", "conduction_offset_eV": "The film's conduction edge less the substrate's.", "work_of_separation_J_per_m2": "The energy to part the interface into two relaxed slabs, with the film still strained.", "shortest_distance_across_A": "The shortest distance between an atom of the substrate and one of the film.", "interface_dipole_eV": "How far joining raises the film's levels against the substrate's, from where a common vacuum level puts them."}, "search": ["the learned potential PET-MAD, with D3's dispersion, relaxed 32 placings, and has a work of separation of 1.44 J/m² for this one", "GdVO₄ ends, before relaxing and in one cell of its face, in O₂, GdV at 0.9 Å, O₂ at 1.9 Å, O₂ at 2.5 Å", "MgRh₂O₄(111) is made neutral by a partly filled outer plane, and ends, before relaxing and in 2 cells of its face, in Rh, Mg₂ at 0.6 Å, O₈ at 1.3 Å, Rh₆ at 2.5 Å", "the potential has no spin, and was given Y in place of Gd"], "other_endings": [], "bonding": "shortest distance across 1.95 Å (Mg–O, the film's atom first); contacts within 1.17 times their covalent radii and 0.7 Å of both atoms' shortest: Mg–O 3.1 per nm² at 1.95–1.96 Å, Rh–O 3.1 per nm² at 2.03–2.30 Å, Rh–V 1.6 per nm² at 2.49 Å, O–Gd 3.1 per nm² at 2.76–2.86 Å", "structure": {"cell_A": [[3.344, 5.359, 0.0], [-8.589, 5.359, 0.0], [0.0, 0.0, 57.6]], "symbols": "O O Gd V O O O O Gd V O O O O Gd V O O O O Gd V O O O O Gd V O O O O Gd V O O O O Gd V O O O O Gd V O O O O Gd V O O O O Gd V O O O O Gd V O O O O Gd V O O O O Gd V O O O O Gd V O O O O Gd V O O O O Gd V O O Rh Mg Mg O O O O O O O O Rh Rh Rh Rh Rh Rh O O O O O O O O Mg Mg Rh Rh Mg Mg O O O O O O O O Rh Rh Rh Rh Rh Rh O O O O O O O O Mg Mg Rh Rh Mg Mg O O O O O O O O Rh Rh Rh Rh Rh Rh O O O O O O O O Mg Mg Rh Rh Mg Mg O O O O O O O O Rh Rh Rh Rh Rh Rh O O O O O O O O Mg Mg Rh Rh Mg Mg O O O O O O O O Rh Rh Rh Rh Rh Rh O O O O O O O O Mg Mg Rh", "substrate_atoms": 96, "positions_from_the_learned_potential_A": [[-3.95, 6.59, 6.6], [-1.29, 4.13, 6.59], [-5.61, 5.36, 7.69], [-1.31, 2.68, 7.46], [-5.37, 7.67, 8.41], [0.12, 3.05, 8.42], [-7.21, 5.78, 9.16], [1.96, 4.94, 9.16], [1.67, 2.68, 10.02], [-0.0, 0.0, 10.07], [-0.2, 1.41, 10.99], [-5.05, 9.3, 10.99], [0.55, 3.94, 11.62], [-5.8, 6.78, 11.62], [-1.31, 2.68, 12.55], [-5.61, 5.36, 12.55], [-1.01, 4.93, 13.48], [-4.24, 5.79, 13.48], [-5.55, 8.47, 14.15], [0.3, 2.25, 14.15], [0.0, 0.0, 15.08], [-6.92, 8.04, 15.08], [1.46, 4.1, 16.01], [-6.71, 6.62, 16.01], [-3.72, 6.62, 16.68], [-1.52, 4.1, 16.68], [-5.61, 5.36, 17.61], [-1.31, 2.68, 17.61], [-5.3, 7.6, 18.54], [0.06, 3.11, 18.54], [-7.22, 5.79, 19.21], [1.98, 4.93, 19.21], [1.67, 2.68, 20.14], [3.34, 5.36, 20.14], [-0.2, 1.43, 21.06], [-5.06, 9.3, 21.08], [0.56, 3.94, 21.74], [-5.85, 6.84, 21.8], [-1.31, 2.68, 22.61], [-5.64, 5.37, 22.64], [-1.0, 4.92, 23.6], [-4.24, 5.77, 23.53], [-5.22, 8.46, 24.54], [0.32, 2.17, 24.16], [0.01, 0.03, 25.15], [-6.87, 8.04, 25.04], [1.34, 4.1, 25.88], [-6.66, 6.45, 25.77], [-1.33, 1.23, 6.6], [-3.91, 9.49, 6.59], [0.36, 5.36, 7.69], [-3.93, 8.04, 7.46], [-2.75, 2.31, 8.41], [-2.5, 8.41, 8.42], [-1.24, 5.78, 9.16], [-4.01, 4.94, 9.16], [-4.29, 2.68, 10.02], [-2.62, 5.36, 10.07], [-2.82, 6.77, 10.99], [-2.42, 3.94, 10.99], [-5.41, 3.94, 11.62], [0.17, 6.78, 11.62], [-3.93, 8.04, 12.55], [0.36, 5.36, 12.55], [-6.97, 4.93, 13.48], [1.73, 5.79, 13.48], [-2.93, 3.11, 14.15], [-2.32, 7.6, 14.15], [-2.62, 5.36, 15.08], [-4.29, 2.68, 15.08], [-4.51, 4.1, 16.01], [-0.74, 6.62, 16.01], [-1.1, 1.26, 16.68], [-4.15, 9.46, 16.68], [0.36, 5.36, 17.61], [-3.93, 8.04, 17.61], [-2.68, 2.25, 18.54], [-2.57, 8.47, 18.54], [-1.26, 5.79, 19.21], [-3.99, 4.93, 19.21], [-0.95, 8.04, 20.14], [-2.62, 5.36, 20.14], [-2.82, 6.79, 21.06], [-2.43, 3.93, 21.07], [-5.44, 3.98, 21.67], [0.16, 6.78, 21.77], [-3.92, 8.03, 22.6], [0.37, 5.35, 22.68], [-7.01, 4.91, 23.54], [1.77, 5.73, 23.6], [-2.8, 3.13, 24.25], [-2.3, 7.56, 24.09], [-2.68, 5.41, 25.12], [-0.91, 8.0, 25.03], [-4.49, 4.1, 25.92], [-0.82, 6.6, 25.92], [-4.76, 3.58, 51.01], [-1.8, 1.73, 49.87], [-4.46, 7.12, 49.87], [-0.31, 2.85, 49.61], [-3.47, 2.77, 49.66], [1.2, 5.26, 49.62], [-2.88, 8.23, 49.82], [-5.98, 8.07, 49.38], [-4.77, 5.2, 49.82], [-7.76, 5.45, 49.52], [-1.79, 5.45, 49.57], [-3.29, 4.53, 48.56], [-6.28, 4.53, 48.55], [-1.62, 7.2, 48.56], [2.66, 4.52, 48.52], [-0.3, 4.52, 48.56], [1.01, 1.86, 48.52], [-4.78, 3.6, 47.44], [1.16, 3.61, 47.41], [-0.36, 6.22, 47.32], [-0.54, 0.95, 47.46], [-1.85, 3.83, 47.32], [-6.29, 6.14, 47.3], [-3.16, 6.31, 47.51], [-4.39, 9.19, 47.3], [-2.09, 1.92, 46.7], [-4.73, 7.29, 46.72], [-7.81, 5.48, 46.1], [-1.84, 5.48, 46.11], [-4.94, 3.69, 45.47], [1.02, 3.69, 45.47], [-3.31, 4.72, 44.85], [-6.51, 4.67, 44.78], [-1.81, 7.14, 44.85], [2.65, 4.72, 44.85], [-0.54, 4.67, 44.78], [0.81, 1.78, 44.85], [-2.16, 1.96, 44.73], [-4.78, 7.32, 44.73], [-6.29, 6.39, 43.66], [-0.68, 1.04, 43.65], [-4.62, 9.07, 43.65], [-0.32, 6.39, 43.66], [-3.3, 6.4, 43.65], [-1.99, 3.71, 43.65], [-7.79, 5.47, 42.58], [-1.82, 5.47, 42.58], [-3.29, 8.07, 42.45], [-3.44, 2.76, 42.53], [-4.8, 5.65, 42.45], [-0.67, 2.71, 42.45], [-6.06, 8.12, 42.53], [1.17, 5.65, 42.45], [-5.01, 3.73, 41.84], [0.96, 3.73, 41.84], [-2.11, 1.93, 41.21], [-4.74, 7.29, 41.21], [-7.81, 5.48, 40.59], [-1.84, 5.48, 40.59], [-6.18, 6.51, 39.97], [-0.79, 1.1, 39.89], [-4.67, 8.93, 39.97], [-0.21, 6.51, 39.97], [-3.41, 6.46, 39.89], [-2.05, 3.57, 39.97], [-5.02, 3.74, 39.85], [0.94, 3.74, 39.85], [-0.56, 2.82, 38.77], [-3.54, 2.82, 38.77], [1.11, 5.5, 38.77], [-3.18, 8.18, 38.77], [-6.17, 8.18, 38.77], [-4.86, 5.5, 38.77], [-2.06, 1.9, 37.69], [-4.69, 7.26, 37.69], [2.43, 4.49, 37.57], [-6.3, 4.54, 37.65], [0.93, 2.07, 37.57], [-3.54, 4.49, 37.57], [-0.34, 4.54, 37.65], [-1.7, 7.43, 37.57], [-7.87, 5.52, 36.95], [-1.9, 5.52, 36.95], [-4.98, 3.71, 36.32], [0.99, 3.71, 36.32], [-2.08, 1.91, 35.7], [-4.7, 7.27, 35.7], [-0.45, 2.94, 35.08], [-3.65, 2.88, 35.0], [1.06, 5.36, 35.08], [-3.07, 8.29, 35.08], [-6.27, 8.24, 35.0], [-4.91, 5.36, 35.08], [-7.89, 5.53, 34.96], [-1.92, 5.53, 34.96], [-3.42, 4.61, 33.88], [-6.41, 4.61, 33.88], [-1.75, 7.29, 33.88], [2.54, 4.61, 33.88], [-0.44, 4.61, 33.88], [0.87, 1.93, 33.88], [-4.93, 3.68, 32.8], [1.04, 3.68, 32.8], [-0.43, 6.28, 32.68], [-0.58, 0.97, 32.76], [-1.94, 3.86, 32.68], [-6.4, 6.28, 32.68], [-3.2, 6.33, 32.76], [-4.56, 9.22, 32.68], [-2.16, 1.96, 32.09], [-4.79, 7.32, 32.06], [-7.89, 5.53, 31.44], [-1.93, 5.54, 31.45], [-5.01, 3.75, 30.69], [0.97, 3.74, 30.65], [-3.52, 5.02, 30.34], [-6.6, 4.73, 29.94], [-2.12, 7.21, 30.37], [2.51, 4.95, 30.29], [-0.65, 4.75, 30.02], [0.53, 1.83, 30.34], [-2.46, 2.13, 30.17], [-5.1, 7.52, 30.13], [-6.62, 6.62, 29.06], [-0.99, 1.25, 29.03], [-4.95, 9.26, 29.01], [-0.62, 6.61, 29.09], [-3.58, 6.62, 29.07], [-2.32, 3.9, 29.09], [-8.16, 5.64, 27.93], [-2.17, 5.63, 28.02], [-3.67, 8.22, 27.7], [-4.1, 3.17, 28.58], [-5.1, 6.03, 27.9], [-1.08, 2.91, 27.91], [1.82, 3.19, 28.55], [0.85, 5.95, 28.01], [-5.47, 4.09, 27.6], [0.41, 4.12, 27.62], [-4.97, 7.3, 26.43]], "relaxed_positions_A": [[-3.95, 6.59, 6.6], [-1.29, 4.13, 6.59], [-5.61, 5.36, 7.69], [-1.31, 2.68, 7.46], [-5.37, 7.67, 8.41], [0.12, 3.05, 8.42], [-7.21, 5.78, 9.16], [1.96, 4.94, 9.16], [1.67, 2.68, 10.02], [-0.0, 0.0, 10.07], [-0.2, 1.41, 10.99], [-5.05, 9.3, 10.99], [0.55, 3.94, 11.62], [-5.8, 6.78, 11.62], [-1.31, 2.68, 12.55], [-5.61, 5.36, 12.55], [-1.01, 4.93, 13.48], [-4.24, 5.79, 13.48], [-5.55, 8.47, 14.15], [0.3, 2.25, 14.15], [0.0, 0.0, 15.08], [-6.92, 8.04, 15.08], [1.46, 4.1, 16.01], [-6.71, 6.62, 16.01], [-3.72, 6.62, 16.68], [-1.52, 4.1, 16.68], [-5.61, 5.36, 17.61], [-1.31, 2.68, 17.61], [-5.3, 7.6, 18.54], [0.06, 3.11, 18.54], [-7.22, 5.79, 19.21], [1.98, 4.93, 19.21], [1.67, 2.68, 20.14], [3.34, 5.36, 20.14], [-0.21, 1.42, 21.05], [-5.05, 9.31, 21.08], [0.56, 3.95, 21.76], [-5.86, 6.84, 21.82], [-1.31, 2.69, 22.68], [-5.62, 5.37, 22.67], [-0.99, 4.93, 23.64], [-4.21, 5.77, 23.55], [-5.23, 8.49, 24.53], [0.35, 2.11, 24.16], [0.02, 0.01, 25.24], [-6.86, 8.0, 25.06], [1.32, 4.06, 25.88], [-6.7, 6.49, 25.89], [-1.33, 1.23, 6.6], [-3.91, 9.49, 6.59], [0.36, 5.36, 7.69], [-3.93, 8.04, 7.46], [-2.75, 2.31, 8.41], [-2.5, 8.41, 8.42], [-1.24, 5.78, 9.16], [-4.01, 4.94, 9.16], [-4.29, 2.68, 10.02], [-2.62, 5.36, 10.07], [-2.82, 6.77, 10.99], [-2.42, 3.94, 10.99], [-5.41, 3.94, 11.62], [0.17, 6.78, 11.62], [-3.93, 8.04, 12.55], [0.36, 5.36, 12.55], [-6.97, 4.93, 13.48], [1.73, 5.79, 13.48], [-2.93, 3.11, 14.15], [-2.32, 7.6, 14.15], [-2.62, 5.36, 15.08], [-4.29, 2.68, 15.08], [-4.51, 4.1, 16.01], [-0.74, 6.62, 16.01], [-1.1, 1.26, 16.68], [-4.15, 9.46, 16.68], [0.36, 5.36, 17.61], [-3.93, 8.04, 17.61], [-2.68, 2.25, 18.54], [-2.57, 8.47, 18.54], [-1.26, 5.79, 19.21], [-3.99, 4.93, 19.21], [-0.95, 8.04, 20.14], [-2.62, 5.36, 20.14], [-2.83, 6.79, 21.05], [-2.42, 3.95, 21.07], [-5.43, 3.99, 21.69], [0.14, 6.79, 21.8], [-3.9, 8.04, 22.64], [0.36, 5.36, 22.71], [-6.96, 4.91, 23.62], [1.75, 5.75, 23.63], [-2.76, 3.14, 24.38], [-2.24, 7.54, 24.1], [-2.69, 5.45, 25.25], [-0.91, 8.01, 25.09], [-4.59, 4.11, 25.94], [-0.82, 6.63, 26.01], [-4.8, 3.58, 51.06], [-1.85, 1.74, 49.92], [-4.5, 7.12, 49.91], [-0.35, 2.85, 49.66], [-3.51, 2.78, 49.71], [1.15, 5.26, 49.66], [-2.92, 8.24, 49.86], [-6.02, 8.07, 49.43], [-4.81, 5.2, 49.87], [-7.8, 5.45, 49.57], [-1.83, 5.45, 49.62], [-3.33, 4.53, 48.61], [-6.32, 4.53, 48.6], [-1.66, 7.2, 48.61], [2.62, 4.52, 48.57], [-0.35, 4.53, 48.6], [0.96, 1.86, 48.57], [-4.83, 3.6, 47.49], [1.12, 3.61, 47.46], [-0.4, 6.22, 47.37], [-0.59, 0.96, 47.51], [-1.89, 3.83, 47.37], [-6.33, 6.15, 47.35], [-3.2, 6.31, 47.56], [-4.43, 9.19, 47.35], [-2.13, 1.92, 46.75], [-4.77, 7.29, 46.77], [-7.85, 5.49, 46.15], [-1.88, 5.48, 46.15], [-4.98, 3.7, 45.52], [0.98, 3.7, 45.52], [-3.36, 4.72, 44.9], [-6.55, 4.67, 44.83], [-1.85, 7.14, 44.9], [2.61, 4.72, 44.9], [-0.59, 4.67, 44.83], [0.77, 1.79, 44.9], [-2.2, 1.96, 44.78], [-4.83, 7.32, 44.78], [-6.33, 6.39, 43.7], [-0.72, 1.04, 43.7], [-4.66, 9.08, 43.7], [-0.36, 6.39, 43.7], [-3.35, 6.4, 43.7], [-2.03, 3.72, 43.7], [-7.83, 5.47, 42.62], [-1.87, 5.47, 42.62], [-3.34, 8.07, 42.5], [-3.48, 2.76, 42.58], [-4.84, 5.65, 42.5], [-0.71, 2.71, 42.5], [-6.1, 8.12, 42.58], [1.12, 5.65, 42.5], [-5.05, 3.74, 41.89], [0.92, 3.74, 41.89], [-2.16, 1.93, 41.26], [-4.78, 7.29, 41.26], [-7.85, 5.48, 40.63], [-1.88, 5.48, 40.63], [-6.22, 6.51, 40.01], [-0.83, 1.1, 39.94], [-4.71, 8.93, 40.02], [-0.25, 6.51, 40.01], [-3.45, 6.46, 39.94], [-2.09, 3.57, 40.02], [-5.07, 3.75, 39.89], [0.9, 3.75, 39.89], [-0.6, 2.82, 38.82], [-3.59, 2.83, 38.81], [1.07, 5.5, 38.82], [-3.22, 8.18, 38.82], [-6.21, 8.18, 38.81], [-4.9, 5.5, 38.82], [-2.11, 1.9, 37.74], [-4.73, 7.26, 37.74], [2.39, 4.5, 37.62], [-6.34, 4.55, 37.7], [0.88, 2.08, 37.62], [-3.58, 4.5, 37.62], [-0.38, 4.55, 37.7], [-1.74, 7.43, 37.62], [-7.91, 5.52, 37.0], [-1.95, 5.52, 37.0], [-5.02, 3.72, 36.37], [0.95, 3.72, 36.37], [-2.12, 1.91, 35.75], [-4.74, 7.27, 35.75], [-0.49, 2.94, 35.13], [-3.69, 2.89, 35.05], [1.01, 5.36, 35.13], [-3.12, 8.3, 35.13], [-6.31, 8.24, 35.05], [-4.95, 5.36, 35.13], [-7.93, 5.53, 35.01], [-1.96, 5.53, 35.01], [-3.46, 4.61, 33.93], [-6.45, 4.61, 33.93], [-1.79, 7.29, 33.93], [2.5, 4.61, 33.93], [-0.48, 4.61, 33.93], [0.83, 1.93, 33.93], [-4.97, 3.69, 32.85], [1.0, 3.69, 32.85], [-0.47, 6.28, 32.73], [-0.62, 0.97, 32.81], [-1.98, 3.86, 32.73], [-6.44, 6.28, 32.73], [-3.24, 6.33, 32.81], [-4.6, 9.22, 32.73], [-2.21, 1.96, 32.15], [-4.84, 7.32, 32.12], [-7.93, 5.53, 31.48], [-1.97, 5.54, 31.5], [-5.09, 3.77, 30.85], [0.92, 3.74, 30.77], [-3.55, 4.97, 30.36], [-6.62, 4.71, 29.97], [-2.1, 7.22, 30.37], [2.48, 4.94, 30.32], [-0.67, 4.74, 30.07], [0.49, 1.82, 30.36], [-2.46, 2.11, 30.2], [-5.12, 7.5, 30.17], [-6.63, 6.6, 29.09], [-1.0, 1.22, 29.05], [-4.96, 9.23, 29.04], [-0.61, 6.59, 29.11], [-3.59, 6.6, 29.12], [-2.32, 3.88, 29.12], [-8.16, 5.62, 27.96], [-2.17, 5.61, 28.06], [-3.65, 8.21, 27.79], [-3.98, 3.07, 28.44], [-5.11, 6.02, 27.94], [-1.06, 2.88, 27.99], [1.85, 3.13, 28.51], [0.85, 5.9, 28.07], [-5.46, 4.07, 27.68], [0.44, 4.07, 27.63], [-4.92, 7.28, 26.46]], "largest_force_eV_per_A": 0.021}, "notes_on_the_results": {"warnings": ["Alone, the slab of MgRh₂O₄ has states deep in its gap, as a face that isn't fully reconstructed does. Its bare levels, the dipole and the work may therefore be far from a real surface's, and so may the line-up where the crystals hardly bond.", "The joined cell has next to no gap in r²SCAN, so the offsets depend on how the states there are filled."]}, "run_times": ["structure search with the learned potential PET-MAD and D3 (236 atoms): 659 s on 16 vCPUs (AMD EPYC).", "r²SCAN+rVV10 potentials and edges of a bulk crystal in our DFT code (12 atoms): 6 s on 16 vCPUs (AMD EPYC).", "HSE06 band edges of a bulk crystal in our DFT code (12 atoms): 31 s on 16 vCPUs (AMD EPYC).", "r²SCAN+rVV10 potentials and edges of a bulk crystal in our DFT code (14 atoms): 6 s on 16 vCPUs (AMD EPYC).", "HSE06 band edges of a bulk crystal in our DFT code (14 atoms): 12 s on 16 vCPUs (AMD EPYC).", "r²SCAN+rVV10 relaxation of a slab in our DFT code, 3 runs (96 to 236 atoms): 365 to 14,289 s each on 16 vCPUs (AMD EPYC).", "r²SCAN+rVV10 single point of a slab in our DFT code, 2 runs (96 to 236 atoms): 143 to 3,631 s each on 16 vCPUs (AMD EPYC).", "r²SCAN+rVV10 relaxation of a slab in our DFT code (140 atoms): 363 s on 16 vCPUs (AMD EPYC).", "r²SCAN+rVV10 single point of a slab in our DFT code (140 atoms): 87 s on 16 vCPUs (AMD EPYC)."]}